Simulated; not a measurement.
{"property": "segregation of a dopant, solute or vacancy to a planar fault", "host": "Mo", "host_structure": "bcc", "fault": "coherent twin boundary on (1 1 2)", "guest": "Sb on a site of Mo", "series": ["Guests on sites of Mo at the coherent twin boundary on (1 1 2) in bcc Mo"], "definition": "A segregation energy is that of the cell with the guest at a site, less that with it at the reference, 9.0 Å from the fault's middle. A negative one means that the fault binds the guest. The crystal is mirrored across the boundary.", "method": "r²SCAN, with plane waves and PAW, in a fixed periodic cell of 168 sites, in which the faults lie 18 Å apart and the guest 8.9 Å from its images. The learned potential PET-MAD, which knows no charge, relaxed 15 starts, with the guest or its neighbours pushed off each site. r²SCAN relaxed every atom, from each ideal site, keeping each start's symmetry, with each grain's centre held sideways, and also the joint centre of the two twin planes. The plane waves faded out smoothly about a cutoff of 450 eV, with Gaussian smearing of 0.2 eV, and energies are taken to zero width. It was relaxed on 4×4×1 k-points, and its energy is on 7×7×2. The DFT code's search for lower electronic states ran on each final structure, on the coarser mesh, and included magnetic ones. PBEsol and RPBE repeated the main sites as single points on r²SCAN's structures, at 300 and 300 eV. The structures were scaled by 0.993 for PBEsol and 1.008 for RPBE, which brings the pure host to that functional's own volume. There is no spin–orbit coupling, and no vibration or temperature. Neighbours are listed out to 3.33 Å, or to 1.22 times the nearest one's distance if that is more.", "known_errors": "These segregation energies haven't been checked against measurements. Wider or longer cells, or denser k-meshes, moved the energies of ten substitutional solutes in nonmagnetic elemental metals by 0.005 eV (5%) on average, and at most by 0.02. Larger cells weren't tried in compounds. A search with three times the starts and no symmetry changed one of 13 cases drawn at random, none of them an interstitial, by over 0.01 eV. That was Ni in TiN, by 0.06, which can leave its site in several directions. A metal's expansion is an estimate, corrected by the finer mesh's stress and a guessed stiffness, and can differ by 0.05 Å from its relaxed structure's.", "segregation_energy_on_the_site_nearest_the_fault's_middle_eV": {"r2SCAN": -0.283, "PBEsol": -0.266, "RPBE": -0.267}, "agreement": "The methods agree on the sign. They span 0.017, or 6% of their mean size.", "sites": [{"height_ang": 0.0, "segregation_energy_eV": {"r2SCAN": -0.283, "PBEsol": -0.266, "RPBE": -0.267}, "r2SCAN": {"without_the_guest": {"neighbours_ang": "2 Mo at 2.729, 2 Mo at 2.762, 4 Mo at 2.767, 4 Mo at 3.171, 2 Mo at 3.186", "bader_charge_e": 0.0}, "neighbours_ang": "1 Mo at 2.792, 2 Mo at 2.798, 5 Mo at 2.830, 4 Mo at 3.153, 2 Mo at 3.239", "move_off_the_site_ang": 0.04, "bader_charge_e": -0.51, "segregation_on_the_coarser_mesh_eV": -0.284}}, {"height_ang": -1.36, "segregation_energy_eV": {"r2SCAN": -0.279, "PBEsol": -0.261, "RPBE": -0.265}, "r2SCAN": {"without_the_guest": {"neighbours_ang": "1 Mo at 2.698, 3 Mo at 2.711, 2 Mo at 2.729, 2 Mo at 2.767, 1 Mo at 3.130, 2 Mo at 3.143, 2 Mo at 3.171", "bader_charge_e": -0.02}, "neighbours_ang": "1 Mo at 2.742, 2 Mo at 2.776, 1 Mo at 2.787, 1 Mo at 2.795, 2 Mo at 2.834, 1 Mo at 2.840, 1 Mo at 3.123, 2 Mo at 3.151, 2 Mo at 3.157", "move_off_the_site_ang": 0.05, "bader_charge_e": -0.51, "segregation_on_the_coarser_mesh_eV": -0.298}}, {"height_ang": -2.61, "segregation_energy_eV": {"r2SCAN": -0.015}, "r2SCAN": {"without_the_guest": {"neighbours_ang": "2 Mo at 2.711, 1 Mo at 2.719, 2 Mo at 2.729, 2 Mo at 2.734, 1 Mo at 2.762, 4 Mo at 3.143, 1 Mo at 3.150, 1 Mo at 3.186", "bader_charge_e": 0.01}, "neighbours_ang": "2 Mo at 2.782, 2 Mo at 2.793, 1 Mo at 2.807, 3 Mo at 2.813, 2 Mo at 3.126, 2 Mo at 3.144, 1 Mo at 3.169, 1 Mo at 3.196", "move_off_the_site_ang": 0.02, "bader_charge_e": -0.51, "segregation_on_the_coarser_mesh_eV": -0.027}}, {"height_ang": -7.75, "segregation_energy_eV": {"r2SCAN": 0.011}, "r2SCAN": {"without_the_guest": {"neighbours_ang": "7 Mo at 2.728, 1 Mo at 2.735, 6 Mo at 3.150", "bader_charge_e": 0.0}, "neighbours_ang": "5 Mo at 2.796, 3 Mo at 2.799, 5 Mo at 3.149, 1 Mo at 3.154", "move_off_the_site_ang": 0.0, "bader_charge_e": -0.51, "segregation_on_the_coarser_mesh_eV": 0.008}}, {"height_ang": -9.04, "role": "the reference", "stands_at_eV": 0.0, "r2SCAN": {"without_the_guest": {"neighbours_ang": "8 Mo at 2.728, 6 Mo at 3.150", "bader_charge_e": 0.0}, "neighbours_ang": "4 Mo at 2.794, 4 Mo at 2.798, 4 Mo at 3.146, 2 Mo at 3.154", "move_off_the_site_ang": 0.0, "bader_charge_e": -0.5}}], "relaxation_volume_at_the_reference_from_the_cell's_pressure_r2SCAN_ang3": 3.9, "clean_fault_r2SCAN": {"energy_mJ_per_m2": 637, "expansion_along_the_normal_ang": 0.07, "volume_for_each_site_ang3": 15.7}, "perfect_crystal_r2SCAN": {"space_group": "Im-3m (229)", "unstrained_cell_to_which_the_indices_refer": {"a_ang": 3.151, "b_ang": 3.151, "c_ang": 3.151, "alpha": 90.0, "beta": 90.0, "gamma": 90.0}, "bulk_modulus_at_fixed_shape_and_sites_GPa": 272}, "structures_r2SCAN": {"about": "The atoms are those nearest the guest, in Å from it, with z along the fault's normal.", "cell_ang": [[0.0, -8.912, 0.0], [8.186, 4.456, 0.0], [0.0, 0.0, 36.151]], "at_a_height_of_0.0_ang": ["Sb 0.000 0.000 0.000", "Mo -2.792 0.000 0.000", "Mo -0.862 0.000 -2.662", "Mo -0.862 0.000 2.662", "Mo 2.827 0.000 0.000", "Mo 0.986 -2.260 -1.392", "Mo 0.986 -2.260 1.392", "Mo 0.986 2.260 -1.392", "Mo 0.986 2.260 1.392", "Mo -1.770 2.229 -1.358", "Mo -1.770 2.229 1.358", "Mo -1.770 -2.229 -1.358", "Mo -1.770 -2.229 1.358", "Mo 1.874 0.000 -2.641", "Mo 1.874 0.000 2.641", "Mo -3.601 0.000 -2.624", "Mo -3.601 0.000 2.624", "Mo 0.048 4.456 0.000", "Mo 0.065 -2.238 -3.921", "Mo 0.065 -2.238 3.921", "Mo 0.065 2.238 -3.921", "Mo 0.065 2.238 3.921", "Mo 3.701 -2.220 -1.364", "Mo 3.701 -2.220 1.364", "Mo 3.701 2.220 -1.364", "Mo 3.701 2.220 1.364"], "at_the_reference": ["Sb 0.000 0.000 0.000", "Mo 2.792 0.000 -0.004", "Mo -2.792 0.000 0.004", "Mo -0.927 0.000 -2.638", "Mo 0.927 0.000 2.638", "Mo -0.934 2.283 1.321", "Mo 0.934 2.283 -1.321", "Mo -0.934 -2.283 1.321", "Mo 0.934 -2.283 -1.321", "Mo -1.819 2.221 -1.288", "Mo 1.819 2.221 1.288", "Mo -1.819 -2.221 -1.288", "Mo 1.819 -2.221 1.288", "Mo -1.817 0.000 2.578", "Mo 1.817 0.000 -2.578", "Mo 0.000 -4.456 0.000", "Mo -3.645 -2.231 1.295", "Mo 3.645 2.231 -1.295", "Mo -3.645 2.231 1.295", "Mo 3.645 -2.231 -1.295", "Mo 3.653 0.000 2.586", "Mo -3.653 0.000 -2.586", "Mo 0.002 2.238 3.882", "Mo -0.002 2.238 -3.882", "Mo 0.002 -2.238 3.882", "Mo -0.002 -2.238 -3.882"]}, "run_times": ["r²SCAN relaxation of the perfect crystal, in the DFT code (1 atoms): 13 s on 8 vCPUs (AMD EPYC).", "a search of a boundary's structures on the learned potential PET-MAD (28 atoms): 36 s on 16 vCPUs (Intel Xeon).", "r²SCAN relaxation of a fault, with single points of it and of the perfect crystal, in the DFT code, in which at least one calculation stopped for want of memory (28 atoms): 1,728 s on 16 vCPUs (AMD EPYC).", "a search of a guest's sites and forms on the learned potential PET-MAD (168 atoms): 63 s on 16 vCPUs (AMD EPYC).", "r²SCAN runs of the wide cell without a guest, in the DFT code, 2 runs (168 atoms): 198 to 1,948 s each on 16 vCPUs (AMD EPYC).", "r²SCAN relaxation and single point of a guest at one site, in the DFT code, 5 runs (168 atoms): 1,787 to 2,290 s each on 32 vCPUs (AMD EPYC).", "PBEsol search for the perfect crystal's volume, in the DFT code (1 atoms): 5 s on 8 vCPUs (AMD EPYC).", "PBEsol single points on r²SCAN's structures, in the DFT code, 3 runs (168 atoms): 880 to 1,229 s each on 16 vCPUs (AMD EPYC, Intel Xeon).", "RPBE search for the perfect crystal's volume, in the DFT code (1 atoms): 6 s on 8 vCPUs (AMD EPYC).", "RPBE single points on r²SCAN's structures, in the DFT code, 3 runs (168 atoms): 1,169 to 1,735 s each on 16 vCPUs (Intel Xeon)."]}